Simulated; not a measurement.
{"formula": "Ca3Ni6PtC2", "space_group": "R-3m", "property": "Bader charges", "method": {"name": "r²SCAN, with Bader's analysis of the density", "program": "our DFT code", "known_error": "In our tests on over 100 crystals, our DFT code's and VASP's mean charges of an element differed by 0.01 e in the median, and by about 0.3 e at most, in perchlorates, where our DFT code's match a calculation with all the electrons."}, "notes": ["A Bader charge is not an oxidation state: in a salt it's usually smaller, and in an alloy it also counts how the atoms share the space.", "Our own script averages the atoms' charges, and gives any maximum of the density on a bond between two like atoms of a non-metal or metalloid to those atoms.", "Electrons between the atoms, as in an electride, count as an atom's unless the density has a maximum there.", "The values leave out spin–orbit coupling."], "structure": {"cell": {"a": 5.141, "c": 21.063}, "sites": [["Ca", "3a", 0, 0, 0], ["Ca", "6c", 0, 0, 0.146], ["Ni", "18h", 0.1642, 0.8358, 0.3928], ["Pt", "3b", 0, 0, 0.5], ["C", "6c", 0, 0, 0.3306]], "relaxed_in": "r²SCAN", "starting_structure": "a guess, made by putting other elements into another crystal's structure, and relaxing or resizing it with learned potentials"}, "values": {"mean_charges_e": {"Ca": 1.3, "Ni": -0.09, "Pt": -1.39, "C": -1.0}, "mean_basin_volumes_Å3": {"Ca": 12.5, "Ni": 13.5, "Pt": 24.8, "C": 8.7}}, "ground_state": {"method": "r²SCAN", "program": "our DFT code", "energy_above_hull_meV_per_atom": 0, "magnetic_order": "none"}, "run_times": {"this_property": ["Our DFT code, r²SCAN single point with Bader charges (12 atoms, 675 k-points): 44 s on 4 vCPUs (AMD EPYC)."]}}